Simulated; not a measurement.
{"formula": "Zr2Ru5B2Sb", "space_group": "P4/mbm", "property": "plasma frequency and Fermi velocity", "method": {"name": "r²SCAN", "program": "The DFT code and BoltzTraP2 26.3.1", "known_error": "In our tests on 28 metals, its plasma frequencies missed the measured ones by 13% in the median and were mostly too high, most of all in the magnets Fe and FeSn, at 1.7 and 2.6 times the measured."}, "notes": ["BoltzTraP2 interpolated the bands from 1316 irreducible k-points. The sums over the Fermi surface are at 300 K, without spin–orbit coupling. The plasma frequency is Drude's, unscreened. All electrons are taken to have one mean free path λ, which isn't calculated. Correlations that make electrons heavier are left out."], "values": {"plasma_frequency_eV": 2.6, "rms_fermi_velocity_1e5_m_per_s": 3.37, "resistivity_times_mean_free_path_1e-16_ohm_m2": 27.5, "lowest_plasma_frequency_eV": 1.72, "highest_plasma_frequency_eV": 3.78, "resistivity_times_mean_free_path_along_best_axis_1e-16_ohm_m2": 14.6, "resistivity_times_mean_free_path_along_worst_axis_1e-16_ohm_m2": 49.3}, "structure": {"cell": {"a": 9.47, "c": 3.099}, "sites": [["Zr", "4g", 0.1753, 0.6753, 0], ["Ru", "2c", 0, 0.5, 0.5], ["Ru", "8j", 0.0706, 0.2201, 0.5], ["B", "4g", 0.3793, 0.8793, 0], ["Sb", "2a", 0, 0, 0]], "relaxed_in": "r²SCAN", "starting_structure": "a guess, made by putting other elements into another crystal's structure, and relaxing or resizing it with learned potentials"}, "ground_state": {"method": "r²SCAN", "program": "dft", "energy_above_hull_meV_per_atom": 0, "magnetic_order": "none"}, "notes_on_the_results": {"notes": ["The plasma frequency is 1.72 eV in the ab plane and 3.78 along c, with a root mean square of 2.60. On their own k-mesh, these sums have 0.32 states per eV and atom at the Fermi level.", "The resistivity times λ is 49.3 × 10⁻¹⁶ Ω m² in the ab plane and 14.6 along c, with a harmonic mean of 27.5."]}, "run_times": {"this_property": ["r²SCAN single point with band energies, 10 runs (20 atoms, 162 k-points): from 12 s (bands at 42 k-points) to 82 s (bands at 658 k-points) on 16 vCPUs, summing to 7.7 min.", "BoltzTraP2, band interpolation and Boltzmann transport, 5 runs (20 atoms): from 2 s (10 bands, 42 irreducible k-points) to 14 s (10 bands, 1,316 irreducible k-points) on 4 vCPUs (Intel Xeon), summing to 28 s.", "Together these used 2.1 vCPU-hours."]}}